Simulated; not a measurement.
{"material": "Pnna BiTaO₄(010) on Pnma GdScO₃(110)", "family": "junctions of semiconductors and insulators", "design": {"substrate": "GdScO3", "film": "BiTaO4", "fit": 1}, "method": "One abrupt interface between two stoichiometric slabs in vacuum, at 0 K, with the film strained to the substrate. Indices are on the axes of each space group's standard setting. Each crystal was relaxed beforehand in r²SCAN+rVV10 in VASP. The learned potential PET-MAD ranked its faces and endings, and with D3 chose the arrangement, and but for magnetic metals and some other magnets set the film's thinning and inner displacements and each slab's far face, which DFT holds as they are. r²SCAN+rVV10 in our DFT code (PAW, 480 eV, dipole correction) relaxed up to 6 Å on each side of the interface, and the same atoms of each slab alone, for up to three pairs of endings. The values are those of the pair with the highest work of separation less the cost of its two cuts, which is the potential's less what the bare slabs gain in DFT. Band edges are those of the unstrained bulk crystals in HSE06, plus any spin–orbit shift from r²SCAN in VASP, lined up by the atoms' potentials in each slab's middle, and followed to the interface along any field there.", "check_against_measurements": {"summary": "The valence offsets were compared with published measurements on 103 pairs, whatever face was measured, and the conduction offsets on 40, many of them derived from measured gaps. They were 0.91 and 0.93 eV off (root mean square). Half of the valence offsets were within 0.38 eV, but 19 missed by over 1 eV, and the worst by 3.9 eV. Sorted afterwards, those with a face that is said to be made neutral by a partly filled plane, or with a warning of a field, did no better than predicting no change, and those with a gap of over 6 eV were about 1.2 eV off. The work and the dipole are unchecked. About a fifth of the library was added after this comparison: most of its magnets, ordered alloys and semimetals, every crystal of over 24 atoms, and those with Pr, Nd or a noble gas.", "properties": {"valence offset": {"bar": "missed, with a mean error in a change of 0.92 eV, against a bar of 0.35 and 1.76 for predicting no change", "least_change_taken_as_resolved": "0.95 eV"}, "conduction offset": {"bar": "missed, with a mean error in a change of 0.70 eV, against a bar of 0.35 and 1.42 for predicting no change", "least_change_taken_as_resolved": "0.95 eV"}}}, "known_limit": "Where our DFT code holds a lanthanide's 4f shell in the core, it uses pslibrary's PAW files with an added f projector. That projector was set by agreement with VASP, so a repeat in VASP isn't wholly independent.", "warnings": ["The 4f electrons of Gd are held in the core, as for a trivalent atom, by pslibrary's PAW files with an added f projector that was set by agreement with VASP.", "Nothing tests how far the two crystals would react in time, or whether this interface could be grown. Other faces, endings or oxygen contents can give very different values."], "caution": "Some of these results are doubtful; see the notes after them.", "substrate": {"formula": "GdScO3", "space_group": "Pnma", "lattice_lengths_A": [5.74, 7.91, 5.451], "face": "(110)", "cells_in_the_ending": 1, "outer_planes_before_relaxing": "Gd, O₂ at 0.4 Å, O at 0.9 Å, Sc₂ at 1.5 Å (the cut goes through a plane of GdO₄, and leaves it partly filled, with O₂)", "on_the_relaxed_bare_face": "each element's outermost atom lies at a depth of 0.0 Å for Gd, 0.1 Å for O and 1.2 Å for Sc", "hse06_gap_eV": 6.28, "r2scan_rvv10_gap_without_spin_orbit_coupling_eV": 5.03, "spin_orbit_coupling_included": true, "bare_ionisation_energy_eV": 5.73, "bare_electron_affinity_eV": -0.55}, "film": {"formula": "BiTaO4", "space_group": "Pnna", "lattice_lengths_A": [5.634, 11.756, 4.963], "face": "(010)", "cells_in_the_ending": 1, "outer_planes_before_relaxing": "Bi, O₂ at 1.1 Å, O₂ at 2.3 Å, Ta₂ at 2.9 Å (the cut goes through a plane of Bi₂, and leaves it partly filled, with Bi)", "on_the_relaxed_bare_face": "each element's outermost atom lies at a depth of 0.0 Å for Bi, 0.6 Å for O and 2.5 Å for Ta", "note": "The lattice lengths are the unstrained crystal's, and the bare levels the strained film's.", "hse06_gap_eV": 4.21, "r2scan_rvv10_gap_without_spin_orbit_coupling_eV": 3.47, "spin_orbit_coupling_included": true, "bare_ionisation_energy_eV": 5.49, "bare_electron_affinity_eV": 1.28}, "fit": "2 cells of BiTaO₄(010) on 1 of GdScO₃(110), with [100] along [001], in 53.3 Å² and 176 atoms; the film is strained by −1.5% and −3.2% in the plane and +1.2% along its normal", "values": {"valence_offset_eV": 0.52, "conduction_offset_eV": -1.54, "work_of_separation_J_per_m2": 1.31, "shortest_distance_across_A": 2.22, "interface_dipole_eV": 0.29, "alignment": "straddling (type I), with the lower conduction edge in BiTaO₄ and the higher valence edge in BiTaO₄"}, "standard_errors": {}, "definitions": {"valence_offset_eV": "The film's valence edge less the substrate's.", "conduction_offset_eV": "The film's conduction edge less the substrate's.", "work_of_separation_J_per_m2": "The energy to part the interface into two relaxed slabs, with the film still strained.", "shortest_distance_across_A": "The shortest distance between an atom of the substrate and one of the film.", "interface_dipole_eV": "How far joining raises the film's levels against the substrate's, from where a common vacuum level puts them."}, "search": ["the learned potential PET-MAD, with D3's dispersion, relaxed 64 placings of 2 pairs of endings, and has a work of separation of 1.34 J/m² for this one", "GdScO₃ ends, before relaxing and in one cell of its face, in Gd, O₂ at 0.4 Å, O at 0.9 Å, Sc₂ at 1.5 Å (the cut goes through a plane of GdO₄, and leaves it partly filled, with O₂)", "BiTaO₄ ends, before relaxing and in one cell of its face, in Bi, O₂ at 1.1 Å, O₂ at 2.3 Å, Ta₂ at 2.9 Å (the cut goes through a plane of Bi₂, and leaves it partly filled, with Bi)", "the potential has no spin, and was given Y in place of Gd"], "other_endings": ["in the same DFT with GdScO₃ ending in O₂, GdO at 0.7 Å, Sc₂ at 1.4 Å, GdO at 2.1 Å (the cut goes through a plane of GdO₃, and leaves it partly filled, with O₂), which ranks 0.22 J/m² behind: valence offset +0.25 eV, conduction offset −1.82 eV, dipole −1.69 eV and work of separation 1.19 J/m², with a bare ionisation energy of 7.43 eV for GdScO₃ and O–Gd nearest across (its joined cell's furthest atom, of Gd, moved 2.16 Å; less sure, for a field in a slab, a rearranged joined cell and the start of a reaction or of mixing)"], "bonding": "shortest distance across 2.22 Å (O–Gd, the film's atom first); contacts within 1.17 times their covalent radii and 0.7 Å of both atoms' shortest: O–Gd 3.8 per nm² at 2.22–2.41 Å, Bi–O 3.8 per nm² at 2.30–2.32 Å, Bi–Sc 1.9 per nm² at 3.29 Å", "structure": {"cell_A": [[5.451, 0.0, 0.0], [0.0, 9.773, 0.0], [0.0, 0.0, 56.0]], "symbols": "Gd O O O Sc Sc O Gd O O O O Gd O Sc Sc O Gd O O O O Gd O Sc Sc O Gd O O O O Gd O Sc Sc O Gd O O O O Gd O Sc Sc O Gd O O O O Gd O Sc Sc O Gd O O O O Gd O Sc Sc O Gd O O O O Gd O Sc Sc O O O Gd Bi O O O O Ta Ta O O O O Bi Bi O O O O Ta Ta O O O O Bi Bi O O O O Ta Ta O O O O Bi Bi O O O O Ta Ta O O O O Bi Bi O O O O Ta Ta O O O O Bi Bi O O O O Ta Ta O O O O Bi Bi O O O O Ta Ta O O O O Bi Bi O O O O Ta Ta O O O O Bi", "substrate_atoms": 80, "positions_from_the_learned_potential_A": [[5.38, 0.52, 6.81], [0.87, 8.33, 6.9], [3.3, 0.3, 6.98], [4.71, 2.64, 7.31], [2.9, 2.1, 7.98], [0.08, 6.92, 8.01], [1.11, 0.94, 8.55], [2.5, 8.82, 8.68], [2.06, 3.77, 8.75], [4.59, 5.44, 9.07], [1.66, 6.76, 9.13], [4.68, 8.32, 9.2], [0.0, 3.38, 9.27], [3.76, 1.38, 9.63], [5.45, 0.32, 10.27], [2.78, 5.21, 10.04], [1.65, 9.02, 10.77], [0.11, 6.95, 11.07], [0.7, 2.11, 11.09], [3.78, 3.77, 11.26], [1.11, 4.98, 11.38], [3.43, 6.64, 11.57], [2.82, 1.78, 11.64], [4.39, 9.53, 11.91], [2.73, 8.43, 12.45], [0.0, 3.54, 12.45], [1.04, 7.36, 13.05], [2.63, 5.35, 13.33], [2.05, 0.43, 13.37], [4.41, 2.1, 13.57], [1.68, 3.3, 13.66], [4.77, 4.97, 13.86], [5.35, 0.05, 13.9], [3.77, 7.81, 14.18], [0.0, 6.74, 14.78], [2.73, 1.86, 14.78], [1.68, 5.67, 15.38], [0.1, 3.67, 15.65], [0.68, 8.52, 15.7], [3.77, 0.41, 15.9], [1.04, 1.62, 15.98], [3.41, 3.28, 16.18], [2.83, 8.13, 16.23], [4.41, 6.13, 16.5], [2.73, 5.06, 17.1], [0.0, 0.17, 17.1], [1.04, 3.99, 17.7], [2.63, 1.98, 17.97], [2.05, 6.83, 18.02], [4.41, 8.5, 18.22], [1.68, 9.7, 18.3], [4.77, 1.6, 18.5], [5.35, 6.45, 18.55], [3.77, 4.44, 18.82], [0.0, 3.37, 19.42], [2.73, 8.26, 19.42], [1.66, 2.27, 19.97], [0.08, 0.24, 20.21], [0.69, 5.16, 20.32], [3.84, 6.83, 20.51], [1.05, 8.03, 20.63], [3.41, 9.69, 20.8], [2.83, 4.85, 20.81], [4.34, 2.77, 21.07], [2.71, 1.7, 21.66], [0.06, 6.6, 21.85], [0.99, 0.67, 22.2], [2.72, 8.42, 22.63], [1.99, 3.55, 22.62], [4.4, 5.05, 22.75], [1.87, 6.36, 22.86], [4.78, 8.03, 23.15], [5.27, 2.99, 23.04], [3.79, 1.03, 23.36], [0.12, 0.01, 23.84], [2.84, 4.87, 23.9], [1.86, 9.09, 24.59], [0.69, 1.87, 24.72], [3.69, 3.36, 24.91], [2.71, 1.25, 25.38], [2.61, 5.2, 49.19], [3.35, 2.07, 48.48], [0.73, 5.77, 48.57], [5.09, 3.68, 47.15], [2.46, 4.37, 47.26], [0.58, 5.23, 46.69], [3.4, 2.73, 46.66], [4.54, 1.27, 45.99], [1.82, 6.74, 46.05], [3.74, 3.5, 44.82], [1.08, 4.5, 44.9], [2.97, 5.17, 43.76], [0.23, 2.9, 43.77], [4.81, 4.45, 42.59], [2.06, 3.65, 42.58], [3.57, 6.45, 41.49], [0.84, 1.64, 41.46], [2.33, 2.79, 40.8], [5.06, 5.24, 40.78], [3.57, 4.07, 40.11], [0.85, 4.01, 40.08], [4.78, 6.1, 39.0], [2.08, 2.0, 38.98], [2.95, 5.34, 37.81], [0.24, 2.73, 37.82], [3.86, 1.97, 36.63], [1.12, 6.07, 36.64], [5.07, 4.0, 35.52], [2.35, 4.06, 35.55], [0.86, 5.27, 34.83], [3.59, 2.83, 34.85], [5.08, 1.62, 34.14], [2.35, 6.44, 34.16], [3.84, 3.63, 33.04], [1.14, 4.41, 33.06], [2.97, 5.17, 31.86], [0.23, 2.9, 31.87], [4.88, 4.56, 30.77], [2.17, 3.5, 30.78], [3.23, 6.19, 29.5], [0.54, 1.83, 29.47], [2.28, 2.84, 28.89], [4.97, 5.36, 28.92], [3.86, 3.71, 28.31], [1.03, 4.3, 28.45], [4.69, 5.93, 27.08], [1.84, 2.14, 27.17], [5.32, 3.11, 26.53], [2.61, 0.31, 49.19], [3.35, 6.95, 48.48], [0.73, 0.88, 48.57], [5.09, 8.57, 47.15], [2.46, 9.26, 47.26], [0.58, 0.34, 46.69], [3.4, 7.62, 46.66], [4.54, 6.15, 45.99], [1.82, 1.86, 46.05], [3.74, 8.38, 44.82], [1.08, 9.38, 44.9], [2.97, 0.28, 43.76], [0.23, 7.79, 43.77], [4.81, 9.33, 42.59], [2.06, 8.54, 42.58], [3.57, 1.56, 41.49], [0.84, 6.52, 41.46], [2.33, 7.68, 40.8], [5.06, 0.35, 40.78], [3.57, 8.96, 40.11], [0.85, 8.9, 40.08], [4.78, 1.21, 39.0], [2.08, 6.89, 38.98], [2.95, 0.46, 37.81], [0.24, 7.61, 37.82], [3.86, 6.86, 36.63], [1.12, 1.19, 36.64], [5.07, 8.89, 35.52], [2.35, 8.95, 35.55], [0.86, 0.38, 34.83], [3.59, 7.72, 34.85], [5.08, 6.51, 34.14], [2.35, 1.55, 34.16], [3.84, 8.51, 33.04], [1.14, 9.3, 33.06], [2.97, 0.28, 31.86], [0.23, 7.79, 31.87], [4.85, 9.37, 30.66], [2.11, 8.51, 30.63], [3.23, 1.24, 29.49], [0.53, 6.83, 29.49], [2.28, 7.68, 28.79], [4.9, 0.44, 28.87], [3.81, 8.6, 28.12], [0.9, 9.12, 28.11], [4.49, 1.17, 26.97], [1.84, 6.95, 27.06], [0.02, 7.8, 26.5]], "relaxed_positions_A": [[5.38, 0.52, 6.81], [0.87, 8.33, 6.9], [3.3, 0.3, 6.98], [4.71, 2.64, 7.31], [2.9, 2.1, 7.98], [0.08, 6.92, 8.01], [1.11, 0.94, 8.55], [2.5, 8.82, 8.68], [2.06, 3.77, 8.75], [4.59, 5.44, 9.07], [1.66, 6.76, 9.13], [4.68, 8.32, 9.2], [0.0, 3.38, 9.27], [3.76, 1.38, 9.63], [5.45, 0.32, 10.27], [2.78, 5.21, 10.04], [1.65, 9.02, 10.77], [0.11, 6.95, 11.07], [0.7, 2.11, 11.09], [3.78, 3.77, 11.26], [1.11, 4.98, 11.38], [3.43, 6.64, 11.57], [2.82, 1.78, 11.64], [4.39, 9.53, 11.91], [2.73, 8.43, 12.45], [0.0, 3.54, 12.45], [1.04, 7.36, 13.05], [2.63, 5.35, 13.33], [2.05, 0.43, 13.37], [4.41, 2.1, 13.57], [1.68, 3.3, 13.66], [4.77, 4.97, 13.86], [5.35, 0.05, 13.9], [3.77, 7.81, 14.18], [0.0, 6.74, 14.78], [2.73, 1.86, 14.78], [1.68, 5.67, 15.38], [0.1, 3.67, 15.65], [0.68, 8.52, 15.7], [3.77, 0.41, 15.9], [1.04, 1.62, 15.98], [3.41, 3.28, 16.18], [2.83, 8.13, 16.23], [4.41, 6.13, 16.5], [2.73, 5.06, 17.1], [0.0, 0.17, 17.1], [1.04, 3.99, 17.7], [2.63, 1.98, 17.97], [2.05, 6.83, 18.02], [4.41, 8.5, 18.22], [1.68, 9.7, 18.3], [4.77, 1.6, 18.5], [5.35, 6.45, 18.55], [3.77, 4.44, 18.82], [0.0, 3.37, 19.42], [2.73, 8.26, 19.42], [1.64, 2.28, 20.01], [0.08, 0.24, 20.22], [0.66, 5.13, 20.37], [3.84, 6.85, 20.55], [1.07, 7.99, 20.63], [3.38, 9.7, 20.78], [2.83, 4.83, 20.85], [4.33, 2.74, 21.06], [2.71, 1.68, 21.68], [0.06, 6.57, 21.87], [1.01, 0.66, 22.25], [2.72, 8.39, 22.63], [2.02, 3.49, 22.68], [4.38, 5.04, 22.79], [1.87, 6.28, 22.86], [4.81, 8.01, 23.17], [5.27, 2.96, 23.07], [3.81, 0.99, 23.37], [0.13, -0.03, 23.88], [2.83, 4.84, 23.95], [1.86, 9.04, 24.64], [0.67, 1.8, 24.81], [3.7, 3.33, 24.95], [2.75, 1.21, 25.45], [2.63, 5.24, 49.26], [3.38, 2.11, 48.56], [0.76, 5.81, 48.64], [5.12, 3.72, 47.22], [2.49, 4.41, 47.34], [0.61, 5.27, 46.77], [3.42, 2.77, 46.73], [4.56, 1.31, 46.06], [1.85, 6.78, 46.12], [3.77, 3.54, 44.9], [1.1, 4.54, 44.98], [3.0, 5.21, 43.83], [0.25, 2.94, 43.84], [4.84, 4.49, 42.67], [2.09, 3.69, 42.65], [3.59, 6.49, 41.57], [0.86, 1.68, 41.54], [2.36, 2.83, 40.87], [5.08, 5.28, 40.85], [3.6, 4.11, 40.19], [0.87, 4.05, 40.16], [4.81, 6.14, 39.08], [2.11, 2.04, 39.06], [2.98, 5.38, 37.88], [0.27, 2.77, 37.89], [3.89, 2.01, 36.7], [1.14, 6.11, 36.72], [5.1, 4.04, 35.6], [2.37, 4.1, 35.62], [0.89, 5.31, 34.91], [3.61, 2.87, 34.92], [5.1, 1.66, 34.21], [2.38, 6.48, 34.24], [3.87, 3.67, 33.11], [1.16, 4.45, 33.13], [3.0, 5.21, 31.93], [0.25, 2.94, 31.94], [4.89, 4.6, 30.84], [2.19, 3.55, 30.85], [3.24, 6.23, 29.58], [0.56, 1.88, 29.55], [2.29, 2.89, 28.95], [4.96, 5.4, 28.98], [3.87, 3.76, 28.37], [1.04, 4.34, 28.52], [4.7, 6.02, 27.16], [1.85, 2.18, 27.24], [5.37, 3.12, 26.55], [2.63, 0.35, 49.26], [3.38, 6.99, 48.56], [0.76, 0.92, 48.64], [5.12, 8.61, 47.22], [2.49, 9.3, 47.34], [0.61, 0.38, 46.77], [3.42, 7.66, 46.73], [4.56, 6.19, 46.06], [1.85, 1.9, 46.12], [3.77, 8.42, 44.9], [1.1, 9.42, 44.98], [3.0, 0.32, 43.83], [0.25, 7.83, 43.84], [4.84, 9.37, 42.67], [2.09, 8.58, 42.65], [3.59, 1.6, 41.57], [0.86, 6.56, 41.54], [2.36, 7.72, 40.87], [5.08, 0.39, 40.85], [3.6, 9.0, 40.19], [0.87, 8.94, 40.16], [4.81, 1.25, 39.08], [2.11, 6.93, 39.06], [2.98, 0.5, 37.88], [0.27, 7.65, 37.89], [3.89, 6.9, 36.7], [1.14, 1.23, 36.72], [5.1, 8.93, 35.6], [2.37, 8.99, 35.62], [0.89, 0.42, 34.91], [3.61, 7.76, 34.92], [5.1, 6.55, 34.21], [2.38, 1.59, 34.24], [3.87, 8.55, 33.11], [1.16, 9.34, 33.13], [3.0, 0.32, 31.93], [0.25, 7.83, 31.94], [4.86, 9.42, 30.75], [2.12, 8.56, 30.71], [3.24, 1.3, 29.58], [0.54, 6.87, 29.58], [2.28, 7.72, 28.87], [4.9, 0.5, 28.96], [3.81, 8.66, 28.21], [0.91, 9.16, 28.19], [4.51, 1.23, 27.08], [1.84, 7.01, 27.13], [0.02, 7.88, 26.58]], "largest_force_eV_per_A": 0.051}, "notes_on_the_results": {"warnings": ["GdScO₃'s bare levels, and so the dipole, are those of its partly filled plane, and may be far from a real surface's. So may the line-up, where the crystals hardly bond.", "The slab of BiTaO₄ carries a field, by which its levels are put 0.12 eV lower at the interface than in its middle. The values are less sure for that.", "BiTaO₄'s bare levels, and so the dipole, are those of its partly filled plane, and may be far from a real surface's. So may the line-up, where the crystals hardly bond."]}, "run_times": ["structure search with the learned potential PET-MAD and D3 (176 atoms): 539 s on 16 vCPUs (AMD EPYC).", "r²SCAN+rVV10 potentials and edges of a bulk crystal in our DFT code (20 atoms): 10 s on 16 vCPUs (AMD EPYC).", "HSE06 band edges of a bulk crystal in our DFT code (20 atoms): 62 s on 60 vCPUs (AMD EPYC).", "r²SCAN+rVV10 potentials and edges of a bulk crystal in our DFT code (24 atoms): 6 s on 16 vCPUs (AMD EPYC).", "HSE06 band edges of a bulk crystal in our DFT code (24 atoms): 16 s on 60 vCPUs (AMD EPYC).", "r²SCAN+rVV10 relaxation of a slab in our DFT code, 4 runs (80 to 176 atoms): 276 to 4,833 s each on 16 vCPUs (Intel Xeon).", "r²SCAN+rVV10 single point of a slab in our DFT code, 4 runs (80 to 176 atoms): 101 to 1,022 s each on 16 vCPUs (Intel Xeon).", "r²SCAN+rVV10 relaxation of a slab in our DFT code (96 atoms): 151 s on 16 vCPUs (Intel Xeon).", "r²SCAN+rVV10 single point of a slab in our DFT code (96 atoms): 68 s on 16 vCPUs (Intel Xeon)."]}